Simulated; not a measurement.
{"formula": "Sr(OH)I·4H2O", "space_group": "P-1", "property": "band gap", "method": {"name": "HSE06, without phonons or spin–orbit coupling, but for the values that name the coupling", "program": "dft", "known_error": "In our tests on crystals other than halides to which it gave 4 to 6 eV, HSE06 missed 14 measured band gaps by 0.4 eV on average, nearly always too narrow, and 28 edges of absorption by as much, either way."}, "notes": ["HSE06's band edges were sought on its k-mesh, at points where the ground state's bands lie at or near their edges, and where its own levels pointed to a narrower gap. So a place that symmetry doesn't fix is usually taken from those bands, and is only rough.", "The change that spin–orbit coupling makes to the gap is from HSE06 made self-consistent with it.", "Coordinates of k are in the reciprocal axes of the conventional cell."], "structure": {"cell": {"a": 5.931, "b": 7.709, "c": 8.035, "alpha": 89.97, "beta": 91.91, "gamma": 107.52}, "sites": [["Sr", "2i", 0.1734, 0.2833, 0.0307], ["O", "2i", 0.1395, 0.5669, 0.851], ["O", "2i", 0.1733, 0.9937, 0.8505], ["O", "2i", 0.2018, 0.8207, 0.1743], ["O", "2i", 0.4528, 0.5909, 0.1555], ["O", "2i", 0.4804, 0.1527, 0.1702], ["H", "2i", 0.0981, 0.5363, 0.7343], ["H", "2i", 0.1429, 0.8073, 0.2873], ["H", "2i", 0.1383, 0.0169, 0.735], ["H", "2i", 0.2906, 0.6717, 0.8474], ["H", "2i", 0.3111, 0.9505, 0.1684], ["H", "2i", 0.3125, 0.9443, 0.8438], ["H", "2i", 0.3625, 0.6804, 0.1632], ["H", "2i", 0.4644, 0.1731, 0.2878], ["H", "2i", 0.4855, 0.4144, 0.7311], ["I", "2i", 0.1668, 0.2848, 0.4903]], "relaxed_in": "r²SCAN+rVV10", "starting_structure": "a guess, made by putting other elements into another crystal's structure, and relaxing or resizing it with learned potentials"}, "values": {"band_gap_eV": 4.61, "gap_type": "indirect, but nearly direct", "valence_top_at": "near k = (−0.19, 0.12, 0.13)", "conduction_bottom_at": "Γ", "least_direct_gap_eV": 4.62, "least_direct_gap_at": "Γ", "band_gap_with_spin_orbit_eV": 4.46, "gap_type_with_spin_orbit": "direct, or nearly so", "least_direct_gap_with_spin_orbit_eV": 4.46}, "ground_state": {"method": "r²SCAN+rVV10", "program": "dft", "energy_above_hull_meV_per_atom": 0, "band_gap_eV": 3.92, "band_gap_with_spin_orbit_eV": 3.79, "magnetic_order": "none"}, "notes_on_the_results": {"notes": ["At their nearest, the two edges' k-points lie 0.23 Å⁻¹ apart."]}, "run_times": {"this_property": ["HSE06 single point with band energies, 2 runs (32 atoms): 13 s (12 k-points, bands at 1 k-point) and 56 s (24 k-points, bands at 5 k-points) on 16 vCPUs (Intel Xeon).", "HSE06+SOC single point with band energies (32 atoms, 12 k-points, bands at 1 k-point): 99 s on 16 vCPUs (Intel Xeon).", "Together these used 45 vCPU-minutes."]}}